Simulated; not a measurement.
{"film": "amorphous In–Sn–Zn oxide (In:Sn:Zn = 3:1:2)", "defect": "one H in an oxygen vacancy", "series": "Single H atoms in oxygen vacancies in amorphous In–Sn–Zn oxide (In:Sn:Zn = 3:1:2), from site to site", "method": "Plane-wave PAW DFT in our DFT code, at the one k-point (¼, ¼, ¼) and at the film's own fixed lattice. r²SCAN found the structures, with the middle of a smooth cutoff at 330 eV in the searches and then at 540 eV. HSE06, DD-PBE0 and HISS are single points at those structures, at 510 eV. DD-PBE0 has 1/ε∞ = 0.251 of exact exchange, by the film's calculated ε∞, and HISS is a double range-separated hybrid. An even number of electrons was relaxed without spin, and then tested for a lower magnetic state in r²SCAN, but in the hybrids only at saddles with a narrow gap. \"HSE06, relaxed\" is no single point, but has each structure converged again in HSE06. At each charge DFT relaxed starting structures about the site, and for a full shell that stayed there a learned potential proposed more. The lowest form at the site was taken, which needn't be the lowest in the cell. Where hops were searched, it then settled, step by step, into any lower minimum that it reaches with its electrons kept, either over less than 0.2 eV or, if that minimum is no hop away, by a way no higher than its lowest hop. Values are for the settled form unless they say otherwise. Only forms with the H on metal were searched, and a hydroxyl beside trapped electrons may lie lower, as one did by 1.1 eV in r²SCAN in a cell of amorphous SnO₂. Further electrons count as the defect's if a metal within 4.2 Å of the H has a good share of them, so their trap may be a new bond beside it. Some starts at −1 moved metals, an O or the H by 1 to 3 Å to make room for one, and how fast such a form arises is unknown. The learned potential followed up only the first round of those starts, and only where that gave a new or lower form. A hop moves an O or H by over 1.5 Å to another site, or changes what an H is bonded to. It keeps any trapped electrons at every minimum and saddle on its way, and in r²SCAN has a barrier back of at least 0.15 eV. Its barrier is r²SCAN's highest saddle over the start, with no zero-point energy or correction for images. Where it has several, those within 0.1 eV of that one were tested too, and some lower ones, as where its prefactor is large. Its rate adds the waiting time over any of them that lengthens the wait by a quarter or more in some method. An untested one may still be the slowest. A rate is along that one way, and counts no time in any minimum but the start. A hop's end may fall further. A single hop may be undone, so these aren't the activation energies of diffusion. Climbing-image nudged elastic bands (NEBs) ran towards the likeliest neighbouring minima. A saddle was sought at each hump, and any that converged was relaxed down both sides, until saddles, or NEBs with no hump, joined the two ends, or a few rounds had run. The lowest hops found are given, with each sort of end in turn. Rates are from harmonic transition-state theory with quantum modes and no thermal expansion, times Skodje and Truhlar's tunnelling factor for a parabolic barrier. A prefactor is one saddle's rate divided by exp(−barrier/kT), so it includes the zero-point energy, which the barrier leaves out. Every method's rate has r²SCAN's prefactor, in which any other mode within 15 cm⁻¹ of zero counts as 15. The modes are the whole cell's, at the lower cutoff. Structures and charges are r²SCAN's. A metal counts as bonded to O and to H within 2.65 and 2.45 Å for In, 2.6 and 2.35 Å for Sn and 2.5 and 2.25 Å for Zn. A bond to O is broken or made if it passes that by 0.15 Å on both sides. Coordinates are in Å from the O, the vacant site, the H or the middle of two H.", "film's_making": "The film is modelled by 6 cubic and periodic cells of 145 atoms, with no surface and no hydrogen of their own. They're fully oxidised (In at +3, Sn at +4, Zn at +2), so no cation dopes them, and they have no carriers. A learned potential cooled each from a melt, at 30 K/ps from 1,900 to 700 K, at no pressure. Its cations began mixed at random, and cells so small can't show whether they would separate. r²SCAN relaxed the cells to zero pressure, though a cube keeps a shear stress, mostly of 1 to 2 GPa, and aged them: it put a vacancy (neutral, and +2) or a proton at each O, or a hydride beside each metal atom, relaxed, undid that and relaxed again, and kept forms that were over 0.04 eV lower with no O–O or metal–metal bond. A wider search can still find lower ones. A sputtered or ALD film isn't made so, and its structure may differ.", "known_errors": "A random sample of defects was repeated, across some tens of amorphous oxides of In or Sn with various other cations. At the same structures, 55 r²SCAN barriers differed in VASP by 0.04 eV (root mean square; 5% of their mean). Against the RPA at the same structures, 227 barriers differed by 14% of their mean in r²SCAN, 8% in HSE06, 7% in DD-PBE0 and 18% in HISS (root mean squares). On average r²SCAN's were 7% lower, and HISS's 7% higher. The following tests are of the same methods in amorphous In–Ga–Zn oxides, and not in this film. At 34 sites r²SCAN's search was repeated with twice the effort and another seed. Of their 50 lowest barriers, 37 stayed within 0.05 eV. The rest moved by a median of 24%, and three several-fold, mostly as the defect began in another form. At the full cutoff and with opposite finite differences, 12 hops' r²SCAN prefactors moved by 0.08 of a decade (root mean square; 20%), but the harmonic approximation itself wasn't tested. Converged again in cells eight times as large, in r²SCAN at the lower cutoff, 61 barriers moved by 0.10 eV (root mean square; 12% of their mean), and most where the defect rearranges the film widely. Nine more had saddles whose filled level lay over r²SCAN's conduction edge or within 0.3 eV of it, and at least four of those ionised. Even with their electrons kept at the defect, the nine fell by 25% on average (17% in HSE06 at those structures), and two by over 75%.", "lab_check": "Nothing that this method gives for defects in this film has been checked against measurements. Against six measured amorphous oxides with Sn or Mg, HSE06's gaps were on average 31% too narrow, and HISS's and DD-PBE0's 12 and 15% off (root mean squares). What follows is of the same method in oxides of In, Ga and Zn alone. We found no measured barrier or rate that is known to be this defect's, so these values are unchecked. Models of films' anneals and transistors' drift that were built on like calculations have missed their tests against measurements.", "cell": {"atoms": "In30 Sn10 Zn20 O85", "side_Å": 12.25, "film's_density_g/cm³": 6.55}, "site": "cell 4, site 136 (InSn2), an O that was chosen at random, apart from its cell's others", "charges": [{"charge": "+1", "start": {"vacant_O_site_in_the_perfect_film": {"its_metals_(and_how_many_O_each_has)": "Sn at 2.05 Å (6 O), Sn at 2.08 Å (5 O), In at 2.21 Å (6 O)", "Bader_charge_e": -1.29, "electron's_potential_energy_over_the_mean_at_O_eV": 0.08}, "hydrogen_is": "H on metal", "hydrogen": [{"nearest_O_Å": 2.549, "its_metals": "Sn at 1.89 Å (5 O), Sn at 2.19 Å (4 O)", "Bader_charge_e": -0.47}]}, "search": "36 relaxations at neighbouring places, 21 NEBs and 33 saddles", "ionising": "It can give electrons to the conduction band, as it becomes a hydroxyl. In r²SCAN the lowest such way found has its top 1.34 eV over the start. That is only an upper bound, and has no rate, since the band lies well over its true edge at this k-point.", "hops": [{"hop": "from H on metal to a hydroxyl", "saddles_on_the_way": 1, "H_moves_Å": [1.97], "film's_change": {"furthest_move": "O by 0.76 Å", "move_over_0.5_Å": "2 O", "bonds_made": "1 Zn–O"}, "saddle": {"its_unstable_mode_moves_most": "H", "hydrogen": [{"nearest_O_Å": 1.414, "next_O_Å": 2.62, "between_those_O_Å": 3.11, "nearest_O's_metals": "Zn at 1.94 Å (4 O), Zn at 1.99 Å (4 O), Sn at 2.10 Å (6 O)", "its_metals": "Sn at 1.97 Å (4 O)", "Bader_charge_e": 0.07}], "atoms_within_3.5_Å_of_the_moving_H_xyz": "H 0.00 0.00 0.00; O 0.71 0.81 -0.92; Sn -1.47 -0.27 1.28; O -1.91 1.73 0.47; Sn -0.89 2.11 -1.31; Zn 1.78 2.21 -0.01; Zn 1.73 0.27 -2.49; O -0.84 -2.20 1.96; O -1.63 0.78 -2.65; O 2.98 -1.20 0.26; O 0.71 2.25 2.30; In 2.67 -0.10 1.99; Sn -1.48 -1.26 -2.77; O 0.45 -1.16 -3.16; O 0.23 3.44 -0.15", "imaginary_wavenumber_cm⁻¹": 1171}, "end": {"hydrogen_is": "a hydroxyl", "hydrogen": [{"nearest_O_Å": 0.981, "next_O_Å": 2.67, "between_those_O_Å": 3.14, "nearest_O's_metals": "Zn at 1.96 Å (4 O), Zn at 2.03 Å (4 O), Sn at 2.21 Å (5 O)", "Bader_charge_e": 0.57}], "trapped_electrons": {"of_the_highest_filled_level": "Sn with 4 O has 23% (and gains 0.89 e)"}}, "end_over_the_start_eV": {"r²SCAN": -0.02, "HSE06": 0.0, "DD-PBE0": 0.01, "HISS": 0.24, "HSE06, relaxed": 0.0}, "barrier_eV": {"r²SCAN": 0.59, "HSE06": 0.65, "DD-PBE0": 0.66, "HISS": 0.88, "HSE06, relaxed": 0.66}, "barrier's_range_across_methods": {"eV": 0.29, "percent_of_their_mean": 42}, "zero-point_change_eV": -0.08, "rates": {"100 °C": {"prefactor_THz": 150.0, "log10_of_the_rate_per_second": {"r²SCAN": 6.2, "HSE06": 5.4, "DD-PBE0": 5.3, "HISS": 2.3, "HSE06, relaxed": 5.2}, "range_in_decades": 3.9, "H's_rate_over_D's": 2.9}, "250 °C": {"prefactor_THz": 58.0, "log10_of_the_rate_per_second": {"r²SCAN": 8.1, "HSE06": 7.5, "DD-PBE0": 7.4, "HISS": 5.3, "HSE06, relaxed": 7.4}, "range_in_decades": 2.8, "H's_rate_over_D's": 1.9}, "400 °C": {"prefactor_THz": 41.0, "log10_of_the_rate_per_second": {"r²SCAN": 9.2, "HSE06": 8.8, "DD-PBE0": 8.7, "HISS": 7.0, "HSE06, relaxed": 8.6}, "range_in_decades": 2.2, "H's_rate_over_D's": 1.7}}}, {"hop": "H moves among the metals", "saddles_on_the_way": 1, "H_moves_Å": [3.71], "film's_change": {"furthest_move": "O by 1.28 Å", "move_over_0.5_Å": "2 O", "bonds_broken": "1 In–O", "bonds_made": "1 In–O and 1 Zn–O"}, "saddle": {"its_unstable_mode_moves_most": "H", "hydrogen": [{"nearest_O_Å": 2.42, "its_metals": "In at 1.77 Å (4 O), In at 2.28 Å (5 O)", "Bader_charge_e": -0.34}], "atoms_within_3.5_Å_of_the_moving_H_xyz": "H 0.00 0.00 0.00; In -0.97 -1.41 0.41; In 1.98 -1.12 -0.13; O 0.74 -1.55 -1.71; O 2.29 0.98 0.06; O -1.74 0.06 1.87; O 0.15 -2.01 2.05; O 0.06 2.83 -1.10; In 1.86 1.95 1.84; O -0.31 0.79 -3.28; Zn -0.53 -0.28 3.37; Sn -2.59 1.77 1.48", "imaginary_wavenumber_cm⁻¹": 128}, "end": {"hydrogen_is": "H on metal", "hydrogen": [{"nearest_O_Å": 2.33, "its_metals": "In at 1.80 Å (5 O), In at 1.99 Å (5 O)", "Bader_charge_e": -0.42}]}, "end_over_the_start_eV": {"r²SCAN": 0.79, "HSE06": 0.75, "DD-PBE0": 0.75, "HISS": 0.82, "HSE06, relaxed": 0.75}, "barrier_eV": {"r²SCAN": 1.13, "HSE06": 1.05, "DD-PBE0": 1.05, "HISS": 1.07, "HSE06, relaxed": 1.05}, "barrier's_range_across_methods": {"eV": 0.08, "percent_of_their_mean": 7}, "zero-point_change_eV": 0.01, "rates": {"100 °C": {"prefactor_THz": 3.0, "log10_of_the_rate_per_second": {"r²SCAN": -2.7, "HSE06": -1.7, "DD-PBE0": -1.7, "HISS": -2.0, "HSE06, relaxed": -1.6}, "range_in_decades": 1.1, "H's_rate_over_D's": 1.0}, "250 °C": {"prefactor_THz": 3.6, "log10_of_the_rate_per_second": {"r²SCAN": 1.7, "HSE06": 2.4, "DD-PBE0": 2.4, "HISS": 2.3, "HSE06, relaxed": 2.5}, "range_in_decades": 0.8, "H's_rate_over_D's": 1.1}, "400 °C": {"prefactor_THz": 3.9, "log10_of_the_rate_per_second": {"r²SCAN": 4.2, "HSE06": 4.7, "DD-PBE0": 4.7, "HISS": 4.6, "HSE06, relaxed": 4.8}, "range_in_decades": 0.6, "H's_rate_over_D's": 1.1}}}, {"hop": "from H on metal to a hydroxyl", "saddles_on_the_way": 1, "H_moves_Å": [2.57], "film's_change": {"furthest_move": "O by 1.03 Å", "move_over_0.5_Å": "2 O", "bonds_broken": "1 Sn–O"}, "saddle": {"its_unstable_mode_moves_most": "H", "hydrogen": [{"nearest_O_Å": 1.549, "its_metals": "Sn at 1.74 Å (3 O)", "Bader_charge_e": -0.04}], "atoms_within_3.5_Å_of_the_moving_H_xyz": "H 0.00 0.00 0.00; O -0.34 -1.23 0.88; Sn -1.23 1.22 0.11; In 0.33 -2.40 -0.71; Zn 0.66 -0.94 2.42; O 1.65 0.87 2.30; O -1.38 1.71 2.05; O -3.06 0.39 -0.03; Zn -2.52 -1.67 0.82; O -1.75 -2.56 -0.86; O 1.25 2.16 -2.20; In 3.09 1.19 0.79; O -1.42 3.02 -0.79; O -2.29 -0.33 -2.57", "imaginary_wavenumber_cm⁻¹": 1067}, "end": {"hydrogen_is": "a hydroxyl", "hydrogen": [{"nearest_O_Å": 0.984, "next_O_Å": 2.81, "between_those_O_Å": 3.18, "nearest_O's_metals": "Zn at 1.88 Å (4 O), In at 2.14 Å (5 O), Zn at 2.43 Å (6 O)", "Bader_charge_e": 0.47}], "trapped_electrons": {"of_the_highest_filled_level": "Sn with 3 O has 26% (and gains 1.02 e)"}}, "end_over_the_start_eV": {"r²SCAN": 0.44, "HSE06": 0.38, "DD-PBE0": 0.38, "HISS": 0.49}, "barrier_eV": {"r²SCAN": 1.35, "HSE06": 1.39, "DD-PBE0": 1.39, "HISS": 1.55, "HSE06, relaxed": 1.4}, "barrier's_range_across_methods": {"eV": 0.19, "percent_of_their_mean": 14}, "zero-point_change_eV": -0.03, "rates": {"100 °C": {"prefactor_THz": 43.0, "log10_of_the_rate_per_second": {"r²SCAN": -4.6, "HSE06": -5.1, "DD-PBE0": -5.2, "HISS": -7.3, "HSE06, relaxed": -5.3}, "range_in_decades": 2.6, "H's_rate_over_D's": 2.1}, "250 °C": {"prefactor_THz": 27.0, "log10_of_the_rate_per_second": {"r²SCAN": 0.4, "HSE06": 0.1, "DD-PBE0": 0.0, "HISS": -1.5, "HSE06, relaxed": -0.1}, "range_in_decades": 1.9, "H's_rate_over_D's": 1.6}, "400 °C": {"prefactor_THz": 23.0, "log10_of_the_rate_per_second": {"r²SCAN": 3.2, "HSE06": 3.0, "DD-PBE0": 3.0, "HISS": 1.8, "HSE06, relaxed": 2.9}, "range_in_decades": 1.4, "H's_rate_over_D's": 1.5}}, "notes": ["At the end, relaxing in HSE06 led to another structure, with a move of 1.0 Å, so that has no value."]}]}], "note_on_the_runs": "A run of rough relaxations has up to four, with the time of all and the steps of the longest.", "run_times": ["rough r²SCAN relaxations of a search, in our DFT code, 9 runs (145 atoms): 383 to 1,291 s each on 4 vCPUs (AMD EPYC, Intel Xeon).", "rough r²SCAN bands, with their saddles and descents, in our DFT code, 21 runs (145 atoms): 759 to 10,031 s each on 4 vCPUs (AMD EPYC, Intel Xeon).", "r²SCAN saddle search and single point, in our DFT code, 4 runs (145 atoms): 169 to 266 s each on 8 vCPUs (AMD EPYC, Intel Xeon).", "single points in HSE06, DD-PBE0, HISS, with the search for lower states, in our DFT code, 6 runs (145 atoms): 35 to 38 s each on one H100.", "HSE06 saddle search and single point, in our DFT code, 3 runs (145 atoms): 26 to 27 s each on one H100.", "r²SCAN relaxation and single point, in our DFT code, 3 runs (145 atoms): 181 to 237 s each on 8 vCPUs (AMD EPYC, Intel Xeon).", "HSE06 relaxation and single point, in our DFT code, 3 runs (145 atoms): 20 to 26 s each on one H100.", "the whole cell's rough r²SCAN force constants, by finite differences, in our DFT code, 4 runs (145 atoms): 125 to 130 s each on one H100."]}